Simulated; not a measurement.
{"formula": "RbGa(SeO3)(SeO4)", "space_group": "R-3m", "property": "band gap", "method": {"name": "HSE06, without phonons or spin–orbit coupling, but for the values that name the coupling", "program": "dft", "known_error": "In our tests on crystals other than halides to which it gave 4 to 6 eV, HSE06 missed 14 measured band gaps by 0.4 eV on average, nearly always too narrow, and 28 edges of absorption by as much, either way."}, "notes": ["HSE06's band edges were sought on its k-mesh, at points where the ground state's bands lie at or near their edges, and where its own levels pointed to a narrower gap. So a place that symmetry doesn't fix is usually taken from those bands, and is only rough.", "Coordinates of k are in the reciprocal axes of the conventional cell."], "structure": {"cell": {"a": 5.371, "c": 41.236}, "sites": [["Rb", "3a", 0, 0, 0], ["Rb", "3b", 0, 0, 0.5], ["Ga", "6c", 0, 0, 0.0987], ["Se", "6c", 0, 0, 0.2294], ["Se", "6c", 0, 0, 0.386], ["O", "6c", 0, 0, 0.3469], ["O", "18h", 0.1609, 0.8391, 0.7906], ["O", "18h", 0.1658, 0.8342, 0.0659]], "relaxed_in": "r²SCAN", "starting_structure": "a guess, made by putting other elements into another crystal's structure, and relaxing or resizing it with learned potentials"}, "values": {"band_gap_eV": 4.46, "gap_type": "indirect", "valence_top_at": "near k = (0.33, 0.32, 0.38)", "conduction_bottom_at": "Γ", "least_direct_gap_eV": 4.5, "least_direct_gap_at": "Γ", "band_gap_with_spin_orbit_eV": 4.46}, "ground_state": {"method": "r²SCAN", "program": "dft", "energy_above_hull_meV_per_atom": 7, "band_gap_eV": 3.25, "magnetic_order": "none"}, "notes_on_the_results": {"notes": ["Spin–orbit coupling doesn't change the gap in r²SCAN on this structure, and so is taken not to change HSE06's."]}, "run_times": {"this_property": ["HSE06 single point with band energies (22 atoms, 16 k-points, bands at 3 k-points): 12 s on 16 vCPUs (AMD EPYC).", "r²SCAN+SOC single point with band energies (22 atoms, 49 k-points, with a search for the band edges over many further k-points): 10 s on 16 vCPUs (AMD EPYC).", "Together these used 5.9 vCPU-minutes.", "Of these, the runs added for a study of the band edges with spin–orbit coupling (methods run: r²SCAN+SOC) used 2.7 vCPU-minutes.", "A calculation may also rest on runs that weren't added for it."]}}